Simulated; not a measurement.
{"formula": "RaBe2N2", "space_group": "I4/mcm", "property": "orbital make-up of the electronic states", "method": {"name": "r²SCAN, with Löwdin's projections of the states", "program": "our DFT code", "known_error": "In our tests on 61 crystals, our DFT code and VASP agreed within 0.05 eV on a centre and 1 point on a share nine times in ten, but another choice of orbitals often changes a share by 10 to 60% of itself, and typically moves a centre by 0.1 eV, or by 0.3 for an early metal's d and 0.7 for a metal's p."}, "notes": ["Our DFT code projects the states on free atoms' orbitals, made orthogonal by Löwdin's method, and our own script averages over energy, so counts and shares are approximate.", "A shell's centre is the mean energy of the middle 80% of its filled states, over all its element's atoms, and its marks are the means around their 10% and 90% points. Its count includes its share of the bonds, so a formally empty shell has one too.", "What a shell has below the lowest energy that is counted, as in the 2s bands of N, O and F, is left out, so its count can be short.", "Energies are from the valence-band top, and states are counted down to −12 eV. A shell may have gaps between its marks, so its centre is a mean and needn't be a level. Weight in a distant band can pull a mark far out, and the centre too.", "The shares of the highest filled and the lowest empty state are means over any states that are degenerate with them. Those within 0.3 eV can differ, since a flatter band nearby can outweigh that state.", "The empty d shell of Ra is projected on for the shares, and not for the counts.", "The d shell of Ra is wide enough to take in part of the neighbours' states, so its weight in the filled states can be too high.", "The values leave out spin–orbit coupling.", "The remaining notes are on the crystal's structure and ground state.", "Nearly all the compounds of Ra from which the hull is built are copies of like elements' compounds, so a missing competing phase is likelier than usual.", "The gap in r²SCAN is typically 20 to 30% too narrow, by our tests."], "caution": "Some of these results are doubtful; see the notes after them.", "values": {"filled_shells": {"N 2p": {"electrons_per_atom": 4.5, "centre_eV": -1.93, "lower_mark_eV": -4.5, "upper_mark_eV": -0.4}}, "shares_within_0.3_eV_of_the_valence_band_top_percent": {"N 2p": 86, "Ra 6d": 2, "the rest": 11}, "shares_within_0.3_eV_of_the_conduction_band_bottom_percent": {"Ra 6d": 49, "N 2p": 3, "the rest": 48}, "shares_of_the_highest_filled_state_percent": {"N 2p": 88, "Ra 6d": 2, "the rest": 10}, "shares_of_the_lowest_empty_state_percent": {"Ra 6d": 48, "N 2p": 1, "the rest": 51}}, "structure": {"cell": {"a": 5.671, "c": 8.864}, "sites": [["Ra", "4a", 0, 0, 0.25], ["Be", "8h", 0.1289, 0.6289, 0], ["N", "8h", 0.3346, 0.8346, 0]], "relaxed_in": "r²SCAN", "starting_structure": "a guess, made by putting other elements into another crystal's structure, with its cell estimated from like compounds, by learned potentials and a fit to DFT's volumes"}, "ground_state": {"method": "r²SCAN", "program": "our DFT code", "energy_above_hull_meV_per_atom": 0, "magnetic_order": "none"}, "notes_on_the_results": {"notes": ["The rest of the states lies in shells that aren't named, such as most elements' outer s, or in no orbital, as between the atoms. At the conduction-band bottom it is so large that the named shells are a poor description. Most metals' empty p shells aren't projected on, so their neighbours' counts and shares take in part of that weight."]}, "run_times": {"this_property": ["Our DFT code, r²SCAN single point with density of states, 2 runs (10 atoms, 6×6×6 k-mesh, 13×13×13 k-mesh for the density of states): 12 to 14 s each on 16 vCPUs (Intel Xeon).", "Of these, the runs added for the analysis of the shells (methods run: r²SCAN) used 3.7 vCPU-minutes.", "Of these, the runs added for the analysis of the band edges (methods run: r²SCAN) used 3.2 vCPU-minutes.", "A calculation may also rest on runs that weren't added for it."]}}